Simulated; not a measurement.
{"material": "Pn-3m SiC₂N₄(111) on P6₃/mmc Sc₂O₂S(0001)", "family": "junctions of semiconductors and insulators", "design": {"substrate": "Sc2O2S", "film": "SiC2N4", "fit": 1}, "method": "One abrupt interface between two stoichiometric slabs in vacuum, at 0 K, with the film strained to the substrate. Indices are on the axes of each space group's standard setting. Each crystal was relaxed beforehand in r²SCAN+rVV10 in VASP. The learned potential PET-MAD ranked its faces and endings, and with D3 chose the arrangement, and but for magnetic metals and some other magnets set the film's thinning and inner displacements and each slab's far face, which DFT holds as they are. r²SCAN+rVV10 in our DFT code (PAW, 480 eV, dipole correction) relaxed up to 6 Å on each side of the interface, and the same atoms of each slab alone, for up to three pairs of endings. The values are those of the pair with the highest work of separation less the cost of its two cuts, which is the potential's less what the bare slabs gain in DFT. That pair's bare film is then compared, by its shape, with a table, made once beforehand, of the substrates that this library's calculations relaxed for the same cut of its face. Here the most like of them lies clearly above the lowest in a cell that tiles this one, of those with no more paired anions. So the film is also started from that lowest slab, strained to fit, and relaxed and run in the same way as the search's. It ends 0.34 J/m² lower, so the work of separation, the film's bare levels and the dipole are that film's. The field that carries the film's band edges to the interface in the joined cell is still fitted with the search's own film. Band edges are those of the unstrained bulk crystals in HSE06, plus any spin–orbit shift, lined up by the atoms' potentials in each slab's middle, and followed to the interface along any field there.", "check_against_measurements": {"summary": "The valence offsets were compared with published measurements on 103 pairs, whatever face was measured, and the conduction offsets on 40, many of them derived from measured gaps. They were 0.91 and 0.93 eV off (root mean square). Half of the valence offsets were within 0.38 eV, but 19 missed by over 1 eV, and the worst by 3.9 eV. Sorted afterwards, those with a face that is said to be made neutral by a partly filled plane, or with a warning of a field, did no better than predicting no change, and those with a gap of over 6 eV were about 1.2 eV off. The work and the dipole are unchecked. About a fifth of the library was added after this comparison: most of its magnets, ordered alloys and semimetals, every crystal of over 24 atoms, and those with Pr, Nd or a noble gas.", "properties": {"valence offset": {"bar": "missed, with a mean error in a change of 0.92 eV, against a bar of 0.35 and 1.76 for predicting no change", "least_change_taken_as_resolved": "0.95 eV"}, "conduction offset": {"bar": "missed, with a mean error in a change of 0.70 eV, against a bar of 0.35 and 1.42 for predicting no change", "least_change_taken_as_resolved": "0.95 eV"}}}, "warnings": ["Nothing tests how far the two crystals would react in time, or whether this interface could be grown. Other faces, endings or oxygen contents can give very different values."], "caution": "Some of these results are doubtful; see the notes after them.", "substrate": {"formula": "Sc2O2S", "space_group": "P6_3/mmc", "lattice_lengths_A": [3.527, 3.527, 12.538], "face": "(0001)", "cells_in_the_ending": 1, "outer_planes_before_relaxing": "O, Sc at 0.5 Å, S at 2.3 Å", "on_the_relaxed_bare_face": "each element's outermost atom lies at a depth of 0.0 Å for O, 0.6 Å for Sc and 2.4 Å for S", "hse06_gap_eV": 3.24, "r2scan_rvv10_gap_without_spin_orbit_coupling_eV": 2.39, "spin_orbit_coupling_included": false, "bare_ionisation_energy_eV": 6.01, "bare_electron_affinity_eV": 2.77}, "film": {"formula": "SiC2N4", "space_group": "Pn-3m", "lattice_lengths_A": [6.639, 6.639, 6.639], "face": "(111)", "cells_in_the_ending": 1, "outer_planes_before_relaxing": "SiN, N₃ at 0.8 Å, C₄ at 1.2 Å, N₃ at 1.6 Å", "on_the_relaxed_bare_face": "each element's outermost atom lies at a depth of 0.0 Å for N, 0.7 Å for C and 0.9 Å for Si", "note": "The lattice lengths are the unstrained crystal's, and the bare levels the strained film's.", "hse06_gap_eV": 5.56, "r2scan_rvv10_gap_without_spin_orbit_coupling_eV": 4.79, "spin_orbit_coupling_included": false, "bare_ionisation_energy_eV": null, "bare_electron_affinity_eV": null}, "fit": "1 cell of SiC₂N₄(111) on 7 of Sc₂O₂S(0001), with [01-1] along [5-4-10], in 75.4 Å² and 175 atoms; the film is strained by −0.6% and −0.6% in the plane and −0.6% along its normal", "values": {"valence_offset_eV": -0.6, "conduction_offset_eV": 1.72, "work_of_separation_J_per_m2": 0.82, "shortest_distance_across_A": 1.64, "interface_dipole_eV": null, "alignment": "straddling (type I), with the lower conduction edge in Sc₂O₂S and the higher valence edge in Sc₂O₂S"}, "standard_errors": {}, "definitions": {"valence_offset_eV": "The film's valence edge less the substrate's.", "conduction_offset_eV": "The film's conduction edge less the substrate's.", "work_of_separation_J_per_m2": "The energy to part the interface into two relaxed slabs, with the film still strained.", "shortest_distance_across_A": "The shortest distance between an atom of the substrate and one of the film.", "interface_dipole_eV": "How far joining raises the film's levels against the substrate's, from where a common vacuum level puts them."}, "search": ["the learned potential PET-MAD, with D3's dispersion, relaxed 32 placings, and has a work of separation of 1.22 J/m² for this one, against its own bare slabs", "Sc₂O₂S ends, before relaxing and in one cell of its face, in O, Sc at 0.5 Å, S at 2.3 Å", "SiC₂N₄ ends, before relaxing and in one cell of its face, in SiN, N₃ at 0.8 Å, C₄ at 1.2 Å, N₃ at 1.6 Å"], "other_endings": [], "bonding": "shortest distance across 1.64 Å (Si–O, the film's atom first); contacts within 1.17 times their covalent radii and 0.7 Å of both atoms' shortest: Si–O 1.3 per nm² at 1.64 Å, N–Sc 4.0 per nm² at 2.09–2.77 Å", "structure": {"cell_A": [[-1.764, 9.164, 0.0], [-7.055, -6.11, 0.0], [0.0, 0.0, 50.4]], "symbols": "O Sc S Sc O O Sc S Sc O O Sc S Sc O O Sc S Sc O O Sc S Sc O O Sc S Sc O O Sc S Sc O O Sc S Sc O O Sc S Sc O O Sc S Sc O O Sc S Sc O O Sc S Sc O O Sc S Sc O O Sc S Sc O O Sc S Sc O O Sc S Sc O O Sc S Sc O O Sc S Sc O O Sc S Sc O O Sc S Sc O O Sc S Sc O N Si N N N C C C C N N N Si N N Si N N N C C C C N N N Si N N Si N N N C C C C N N N Si N N Si N N N C C C C N N N Si N N Si N N N C C C C N N N Si N", "substrate_atoms": 105, "positions_from_the_learned_potential_A": [[-5.29, -1.02, 7.18], [-3.53, -2.04, 7.76], [-5.3, -3.06, 9.54], [-3.53, -2.04, 11.33], [-5.3, -1.02, 11.85], [-3.53, -2.04, 13.48], [-5.29, -1.02, 14.0], [-5.29, -3.05, 15.79], [-5.29, -1.02, 17.59], [-3.53, -2.04, 18.11], [-5.29, -1.03, 19.74], [-3.53, -2.04, 20.28], [-5.31, -3.08, 22.13], [-3.52, -2.07, 24.2], [-5.33, -0.93, 24.34], [-7.06, 2.04, 7.18], [-5.3, 1.02, 7.76], [-7.06, -0.0, 9.54], [-5.29, 1.02, 11.33], [-7.06, 2.04, 11.85], [-5.29, 1.02, 13.48], [-7.05, 2.04, 14.0], [-7.05, -0.0, 15.79], [-7.05, 2.04, 17.59], [-5.29, 1.02, 18.11], [-7.06, 2.04, 19.73], [-5.29, 1.02, 20.24], [-7.06, 0.0, 22.01], [-5.28, 1.02, 23.77], [-7.04, 2.0, 24.36], [-3.53, 2.04, 7.18], [-1.77, 1.02, 7.76], [-3.53, -0.0, 9.54], [-1.77, 1.02, 11.33], [-3.53, 2.04, 11.85], [-1.76, 1.02, 13.48], [-3.53, 2.04, 14.0], [-3.53, -0.0, 15.79], [-3.53, 2.04, 17.59], [-1.76, 1.02, 18.11], [-3.52, 2.04, 19.73], [-1.77, 1.02, 20.24], [-3.54, -0.01, 22.02], [-1.88, 0.95, 23.72], [-3.53, 2.01, 24.38], [-5.29, 5.09, 7.18], [-3.53, 4.07, 7.76], [-5.3, 3.05, 9.54], [-3.53, 4.07, 11.33], [-5.3, 5.09, 11.85], [-3.53, 4.07, 13.48], [-5.29, 5.09, 14.0], [-5.29, 3.05, 15.79], [-5.29, 5.09, 17.59], [-3.53, 4.07, 18.11], [-5.3, 5.09, 19.74], [-3.52, 4.09, 20.25], [-5.28, 3.04, 22.01], [-3.49, 4.06, 23.79], [-5.24, 4.93, 24.37], [-7.06, -4.07, 7.18], [-7.06, 4.07, 7.76], [-0.0, -0.0, 9.54], [-7.06, 4.07, 11.33], [-7.06, -4.07, 11.85], [-7.05, 4.07, 13.48], [-7.05, -4.07, 14.0], [0.0, 0.0, 15.79], [-7.05, -4.07, 17.59], [-7.05, 4.07, 18.11], [-7.05, -4.07, 19.73], [-7.06, 4.08, 20.25], [-7.04, -6.09, 22.04], [-6.93, 3.98, 23.81], [-7.18, -4.1, 24.58], [-1.77, 5.09, 7.18], [-7.06, -2.04, 7.76], [-1.77, 3.05, 9.54], [-7.06, -2.04, 11.33], [-1.77, 5.09, 11.85], [-7.05, -2.04, 13.48], [-1.76, 5.09, 14.0], [-1.76, 3.05, 15.79], [-1.76, 5.09, 17.59], [-7.05, -2.04, 18.11], [-1.76, 5.09, 19.73], [-7.05, -2.04, 20.26], [-1.74, 3.05, 22.05], [-7.06, -1.88, 23.84], [-1.77, 5.14, 24.38], [-1.77, -1.02, 7.18], [-1.77, 7.13, 7.76], [-3.53, 6.11, 9.54], [-1.77, 7.13, 11.33], [-1.77, -1.02, 11.85], [-1.76, 7.13, 13.48], [-1.76, -1.02, 14.0], [-3.53, 6.11, 15.79], [-1.76, -1.02, 17.59], [-1.76, 7.13, 18.11], [-1.77, -1.02, 19.74], [-1.77, 7.13, 20.25], [-3.54, 6.11, 22.05], [-1.78, 7.16, 23.78], [-1.7, -0.96, 24.37], [-5.97, 2.0, 43.22], [-7.36, -4.18, 41.74], [-5.79, -4.64, 41.77], [-1.5, 0.81, 41.83], [-0.69, 3.52, 41.81], [-5.84, 1.52, 42.14], [-6.42, 5.01, 41.8], [-1.61, -0.42, 41.84], [-1.69, 4.24, 41.76], [-5.31, 5.42, 41.86], [-3.59, 7.58, 41.91], [-2.6, 4.99, 41.74], [-3.86, 6.03, 41.25], [-5.71, 0.95, 41.02], [-3.93, 6.17, 39.62], [-5.71, 1.06, 39.39], [-4.12, 1.16, 38.76], [-6.42, -0.33, 38.73], [-6.56, 2.41, 38.77], [-3.92, 6.15, 38.41], [-3.05, 1.57, 38.41], [-6.58, -1.48, 38.4], [-7.46, 3.11, 38.41], [-1.98, 1.99, 38.04], [-6.75, -2.61, 38.02], [-6.58, -5.34, 38.02], [-7.46, -4.02, 37.47], [-3.92, 6.15, 37.21], [-0.41, 2.08, 35.8], [-3.93, 6.16, 35.54], [-2.35, 6.24, 34.98], [-4.65, 4.74, 34.98], [-3.04, -1.68, 34.98], [-7.45, -4.03, 34.6], [-8.34, 0.55, 34.6], [-4.82, 3.62, 34.59], [-3.93, -0.96, 34.6], [-7.27, 0.98, 34.22], [-4.98, 2.48, 34.21], [-4.82, -0.25, 34.21], [-5.69, 1.07, 33.66], [-7.45, -4.03, 33.4], [-5.7, 1.07, 31.99], [-0.4, 2.08, 31.72], [-5.88, -3.94, 31.17], [-1.13, 0.67, 31.17], [-1.28, 3.41, 31.17], [-5.69, 1.06, 30.79], [-4.81, -3.52, 30.79], [-1.29, -0.46, 30.78], [-2.17, 4.13, 30.79], [-3.75, -3.08, 30.43], [-3.23, 7.58, 30.39], [-3.06, 4.84, 30.4], [-3.94, 6.16, 29.8], [-5.68, 1.05, 29.58], [-3.97, 6.1, 28.13], [-5.28, 1.14, 27.98], [-3.61, 1.17, 27.73], [-5.96, -0.23, 27.23], [-5.93, 2.54, 27.32], [-4.62, 6.58, 27.2], [-2.49, 1.37, 27.35], [-6.35, -1.29, 26.89], [-6.72, 3.37, 26.97], [-1.34, 1.53, 27.02], [-6.84, -2.31, 26.43], [-7.43, 4.24, 26.52], [-7.04, -3.99, 26.22], [-3.46, -2.14, 26.26]], "relaxed_positions_A": [[-5.29, -1.02, 7.18], [-3.53, -2.04, 7.76], [-5.3, -3.06, 9.54], [-3.53, -2.04, 11.33], [-5.3, -1.02, 11.85], [-3.53, -2.04, 13.48], [-5.29, -1.02, 14.0], [-5.29, -3.05, 15.79], [-5.29, -1.02, 17.59], [-3.53, -2.04, 18.11], [-5.29, -1.03, 19.74], [-3.53, -2.05, 20.29], [-5.3, -3.07, 22.13], [-3.53, -2.07, 24.19], [-5.34, -0.93, 24.34], [-7.06, 2.04, 7.18], [-5.3, 1.02, 7.76], [-7.06, -0.0, 9.54], [-5.29, 1.02, 11.33], [-7.06, 2.04, 11.85], [-5.29, 1.02, 13.48], [-7.05, 2.04, 14.0], [-7.05, 0.0, 15.79], [-7.05, 2.04, 17.59], [-5.29, 1.02, 18.11], [-7.06, 2.04, 19.73], [-5.29, 1.01, 20.24], [-7.07, 0.01, 22.01], [-5.29, 1.02, 23.78], [-7.04, 2.01, 24.36], [-3.53, 2.04, 7.18], [-1.77, 1.02, 7.76], [-3.53, -0.0, 9.54], [-1.77, 1.02, 11.33], [-3.53, 2.04, 11.85], [-1.76, 1.02, 13.48], [-3.53, 2.04, 14.0], [-3.53, 0.0, 15.79], [-3.53, 2.04, 17.59], [-1.76, 1.02, 18.11], [-3.52, 2.04, 19.73], [-1.77, 1.02, 20.24], [-3.54, -0.02, 22.02], [-1.9, 0.94, 23.73], [-3.53, 2.01, 24.38], [-5.29, 5.09, 7.18], [-3.53, 4.07, 7.76], [-5.3, 3.05, 9.54], [-3.53, 4.07, 11.33], [-5.3, 5.09, 11.85], [-3.53, 4.07, 13.48], [-5.29, 5.09, 14.0], [-5.29, 3.05, 15.79], [-5.29, 5.09, 17.59], [-3.53, 4.07, 18.11], [-5.3, 5.09, 19.74], [-3.52, 4.08, 20.25], [-5.28, 3.04, 22.01], [-3.49, 4.06, 23.8], [-5.24, 4.93, 24.37], [-7.06, -4.07, 7.18], [-7.06, 4.07, 7.76], [-0.0, -0.0, 9.54], [-7.06, 4.07, 11.33], [-7.06, -4.07, 11.85], [-7.05, 4.07, 13.48], [-7.05, -4.07, 14.0], [0.0, 0.0, 15.79], [-7.05, -4.07, 17.59], [-7.05, 4.07, 18.11], [-7.05, -4.07, 19.73], [-7.06, 4.08, 20.25], [-7.05, -6.09, 22.05], [-6.92, 3.98, 23.8], [-7.17, -4.1, 24.56], [-1.77, 5.09, 7.18], [-7.06, -2.04, 7.76], [-1.77, 3.05, 9.54], [-7.06, -2.04, 11.33], [-1.77, 5.09, 11.85], [-7.05, -2.04, 13.48], [-1.76, 5.09, 14.0], [-1.76, 3.05, 15.79], [-1.76, 5.09, 17.59], [-7.05, -2.04, 18.11], [-1.76, 5.09, 19.73], [-7.05, -2.04, 20.25], [-1.74, 3.05, 22.06], [-7.06, -1.87, 23.83], [-1.77, 5.14, 24.38], [-1.77, -1.02, 7.18], [-1.77, 7.13, 7.76], [-3.53, 6.11, 9.54], [-1.77, 7.13, 11.33], [-1.77, -1.02, 11.85], [-1.76, 7.13, 13.48], [-1.76, -1.02, 14.0], [-3.53, 6.11, 15.79], [-1.76, -1.02, 17.59], [-1.76, 7.13, 18.11], [-1.77, -1.02, 19.74], [-1.77, 7.13, 20.25], [-3.54, 6.11, 22.05], [-1.78, 7.16, 23.79], [-1.71, -0.97, 24.36], [-5.95, 2.03, 43.22], [-7.34, -4.16, 41.74], [-5.77, -4.61, 41.77], [-1.48, 0.84, 41.83], [-0.67, 3.55, 41.81], [-5.82, 1.55, 42.14], [-6.4, 5.04, 41.8], [-1.59, -0.39, 41.84], [-1.67, 4.27, 41.76], [-5.29, 5.44, 41.86], [-3.57, 7.61, 41.91], [-2.58, 5.02, 41.74], [-3.84, 6.06, 41.25], [-5.69, 0.98, 41.02], [-3.91, 6.2, 39.62], [-5.69, 1.09, 39.39], [-4.1, 1.19, 38.76], [-6.4, -0.31, 38.73], [-6.54, 2.44, 38.77], [-3.9, 6.18, 38.41], [-3.03, 1.6, 38.41], [-6.56, -1.45, 38.4], [-7.44, 3.14, 38.41], [-1.96, 2.02, 38.03], [-6.73, -2.58, 38.02], [-6.56, -5.31, 38.02], [-7.44, -3.99, 37.47], [-3.9, 6.18, 37.21], [-0.39, 2.11, 35.8], [-3.91, 6.18, 35.54], [-2.33, 6.27, 34.98], [-4.63, 4.77, 34.98], [-3.02, -1.65, 34.98], [-7.43, -4.01, 34.6], [-8.32, 0.58, 34.6], [-4.8, 3.64, 34.59], [-3.91, -0.94, 34.6], [-7.25, 1.0, 34.22], [-4.96, 2.51, 34.21], [-4.8, -0.22, 34.21], [-5.67, 1.1, 33.66], [-7.43, -4.0, 33.4], [-5.68, 1.09, 31.99], [-0.38, 2.11, 31.72], [-5.86, -3.91, 31.17], [-1.1, 0.7, 31.17], [-1.26, 3.44, 31.17], [-5.67, 1.09, 30.79], [-4.79, -3.49, 30.79], [-1.27, -0.43, 30.78], [-2.15, 4.15, 30.79], [-3.72, -3.06, 30.44], [-3.2, 7.61, 30.39], [-3.03, 4.87, 30.4], [-3.92, 6.19, 29.8], [-5.66, 1.07, 29.58], [-3.94, 6.13, 28.13], [-5.27, 1.12, 27.97], [-3.61, 1.12, 27.72], [-5.99, -0.24, 27.25], [-5.92, 2.53, 27.3], [-4.61, 6.6, 27.2], [-2.5, 1.33, 27.31], [-6.36, -1.31, 26.9], [-6.71, 3.36, 26.95], [-1.36, 1.49, 26.93], [-6.83, -2.34, 26.45], [-7.42, 4.24, 26.52], [-7.04, -4.0, 26.19], [-3.48, -2.15, 26.28]], "largest_force_eV_per_A": 0.171}, "notes_on_the_results": {"warnings": ["Alone, the slab of SiC₂N₄ has states deep in its gap, as a face that isn't fully reconstructed does. Its bare levels, the dipole and the work may therefore be far from a real surface's, and so may the line-up where the crystals hardly bond.", "The joined cell has rearranged, moving an atom of N in SiC₂N₄ by 1.7 Å, and another search could end elsewhere.", "Alone, the slab of SiC₂N₄ has rearranged, moving an atom of N by 2.7 Å. Its bare levels are that slab's, and the work is measured against it.", "The joined cell is the search's own, and wasn't started again from the lower bare film, so it may not be the lowest. A lower one would have a higher work, and could have another line-up and dipole.", "The comparison with measurements had each search's own bare slabs and joined cell, so it doesn't test a work that is found this way."], "why_null": "Values of bare_ionisation_energy_eV, bare_electron_affinity_eV and interface_dipole_eV that aren't known to be sound are left out."}, "run_times": ["structure search with the learned potential PET-MAD and D3 (175 atoms): 812 s on 16 vCPUs (Intel Xeon).", "r²SCAN+rVV10 potentials and edges of a bulk crystal in our DFT code, 2 runs (10 to 14 atoms): 5 to 7 s each on 16 vCPUs (AMD EPYC, Intel Xeon).", "HSE06 band edges of a bulk crystal in our DFT code, 2 runs (10 to 14 atoms): 7 to 10 s each on 16 vCPUs (AMD EPYC).", "r²SCAN+rVV10 relaxation of a slab in our DFT code, 3 runs (70 to 175 atoms): 38 to 521 s each on 16 vCPUs (AMD EPYC).", "r²SCAN+rVV10 single point of a slab in our DFT code, 3 runs (70 to 175 atoms): 51 to 261 s each on 16 vCPUs (AMD EPYC, Intel Xeon).", "r²SCAN+rVV10 relaxation of the film that starts from the table's slab in our DFT code (70 atoms): 151 s on 16 vCPUs (Intel Xeon).", "r²SCAN+rVV10 single point of the film that starts from the table's slab in our DFT code (70 atoms): 48 s on 16 vCPUs (Intel Xeon).", "HSE06 band edges of Sc₂O₂S, at listed points and over the zone, in our DFT code (10 atoms): 13 s on 16 vCPUs (AMD EPYC).", "HSE06 band edges of SiC₂N₄, at listed points and over the zone, in our DFT code (14 atoms): 13 s on 16 vCPUs (AMD EPYC)."]}